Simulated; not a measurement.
{"material": "P3₂21 SiO₂(01-11) on F-43m InP(110)", "family": "junctions of semiconductors and insulators", "design": {"substrate": "InP", "film": "SiO2", "fit": 1}, "method": "One abrupt interface between two stoichiometric slabs in vacuum, at 0 K, with the film strained to the substrate. Indices are on the axes of each space group's standard setting. Each crystal was relaxed beforehand in r²SCAN+rVV10 in VASP. The learned potential PET-MAD ranked its faces and endings, and with D3 chose the arrangement, and but for magnetic metals and some other magnets set the film's thinning and inner displacements and each slab's far face, which DFT holds as they are. r²SCAN+rVV10 in our DFT code (PAW, 480 eV, dipole correction) relaxed up to 6 Å on each side of the interface, and the same atoms of each slab alone, for up to three pairs of endings. The values are those of the pair with the highest work of separation less the cost of its two cuts, which is the potential's less what the bare slabs gain in DFT. That pair's bare film is then compared, by its shape, with a table, made once beforehand, of the substrates that this library's calculations relaxed for the same cut of its face. Here the most like of them lies clearly above the lowest in a cell that tiles this one, of those with no more paired anions. So the film is also started from that lowest slab, strained to fit, and relaxed and run in the same way as the search's. It ends 0.36 J/m² lower, so the work of separation, the film's bare levels and the dipole are that film's. The field that carries the film's band edges to the interface in the joined cell is still fitted with the search's own film. Band edges are those of the unstrained bulk crystals in HSE06, plus any spin–orbit shift, lined up by the atoms' potentials in each slab's middle, and followed to the interface along any field there. The spin–orbit shifts of InP are from r²SCAN in VASP.", "check_against_measurements": {"summary": "The valence offsets were compared with published measurements on 103 pairs, whatever face was measured, and the conduction offsets on 40, many of them derived from measured gaps. They were 0.91 and 0.93 eV off (root mean square). Half of the valence offsets were within 0.38 eV, but 19 missed by over 1 eV, and the worst by 3.9 eV. Sorted afterwards, those with a face that is said to be made neutral by a partly filled plane, or with a warning of a field, did no better than predicting no change, and those with a gap of over 6 eV were about 1.2 eV off. The work and the dipole are unchecked. About a fifth of the library was added after this comparison: most of its magnets, ordered alloys and semimetals, every crystal of over 24 atoms, and those with Pr, Nd or a noble gas.", "properties": {"valence offset": {"bar": "missed, with a mean error in a change of 0.92 eV, against a bar of 0.35 and 1.76 for predicting no change", "least_change_taken_as_resolved": "0.95 eV"}, "conduction offset": {"bar": "missed, with a mean error in a change of 0.70 eV, against a bar of 0.35 and 1.42 for predicting no change", "least_change_taken_as_resolved": "0.95 eV"}}}, "known_limit": "Our DFT code often warns that a k-mesh, which is shifted off Γ, lacks the crystal's symmetry. For 107 bulk crystals with that warning, the HSE06 gaps were within 0.1 eV of VASP's. Its effect on the slabs is untested.", "warnings": ["Nothing tests how far the two crystals would react in time, or whether this interface could be grown. Other faces, endings or oxygen contents can give very different values."], "caution": "Some of these results are doubtful; see the notes after them.", "substrate": {"formula": "InP", "space_group": "F-43m", "lattice_lengths_A": [5.886, 5.886, 5.886], "face": "(110)", "cells_in_the_ending": 1, "outer_planes_before_relaxing": "InP, InP at 2.1 Å", "on_the_relaxed_bare_face": "each element's outermost atom lies at a depth of 0.0 Å for P and 0.7 Å for In", "hse06_gap_eV": 1.38, "r2scan_rvv10_gap_without_spin_orbit_coupling_eV": 1.06, "spin_orbit_coupling_included": true, "bare_ionisation_energy_eV": 5.61, "bare_electron_affinity_eV": 4.23}, "film": {"formula": "SiO2", "space_group": "P3_221", "lattice_lengths_A": [4.874, 4.874, 5.383], "face": "(01-11)", "cells_in_the_ending": 1, "outer_planes_before_relaxing": "O, SiO at 0.9 Å, SiO₂ at 1.3 Å, SiO at 1.7 Å", "on_the_relaxed_bare_face": "each element's outermost atom lies at a depth of 0.0 Å for O and 0.9 Å for Si", "note": "The lattice lengths are the unstrained crystal's, and the bare levels the strained film's.", "hse06_gap_eV": 7.86, "r2scan_rvv10_gap_without_spin_orbit_coupling_eV": 6.59, "spin_orbit_coupling_included": false, "bare_ionisation_energy_eV": 9.23, "bare_electron_affinity_eV": 1.37}, "fit": "3 cells of SiO₂(01-11) on 4 of InP(110), with [11-2-3] along [1-1-2], in 98.0 Å² and 250 atoms; the film is strained by −0.6% and −1.4% in the plane and +0.4% along its normal", "values": {"valence_offset_eV": -3.42, "conduction_offset_eV": 3.07, "work_of_separation_J_per_m2": 0.59, "shortest_distance_across_A": 1.68, "interface_dipole_eV": 0.2, "alignment": "straddling (type I), with the lower conduction edge in InP and the higher valence edge in InP"}, "standard_errors": {"valence_offset_eV": 0.07, "conduction_offset_eV": 0.07, "interface_dipole_eV": 0.07}, "definitions": {"valence_offset_eV": "The film's valence edge less the substrate's.", "conduction_offset_eV": "The film's conduction edge less the substrate's.", "work_of_separation_J_per_m2": "The energy to part the interface into two relaxed slabs, with the film still strained.", "shortest_distance_across_A": "The shortest distance between an atom of the substrate and one of the film.", "interface_dipole_eV": "How far joining raises the film's levels against the substrate's, from where a common vacuum level puts them.", "standard_errors": "Rough allowances for tied endings, a field in a slab, charge in r²SCAN's bands or a semimetal's gap on the k-mesh. They aren't statistical, and leave out the method's own error."}, "search": ["the learned potential PET-MAD, with D3's dispersion, relaxed 32 placings, and has a work of separation of 1.37 J/m² for this one, against its own bare slabs", "InP ends, before relaxing and in one cell of its face, in InP, InP at 2.1 Å", "SiO₂ ends, before relaxing and in one cell of its face, in O, SiO at 0.9 Å, SiO₂ at 1.3 Å, SiO at 1.7 Å", "SiO₂ is chiral, and the search may have laid it in either hand"], "other_endings": [], "bonding": "shortest distance across 1.68 Å (O–P, the film's atom first); contacts within 1.17 times their covalent radii and 0.7 Å of both atoms' shortest: O–P 1.0 per nm² at 1.68 Å, O–In 2.0 per nm² at 2.04–2.22 Å, Si–P 2.0 per nm² at 2.25–2.30 Å, Si–In 1.0 per nm² at 2.56 Å", "structure": {"cell_A": [[4.162, 5.886, 0.0], [-12.486, 5.886, 0.0], [0.0, 0.0, 56.0]], "symbols": "In P In P In P In P In P In P In P In P In P In P In P In P In P In P In P In P In P In P In P In P In P In P In P In P In P In P In P In P In P In P In P In P In P In P In P In P In P In P In P In P In P In P In P In P O Si O O Si O O Si O O Si O O Si O O Si O O Si O O Si O O Si O O Si O O Si O O Si O O Si O O Si O O Si O O Si O O Si O O Si O O Si O O Si O O Si O O Si O O Si O O Si O O Si O O Si O O Si O O Si O O Si O O Si O O Si O O Si O O Si O O Si O O Si O O Si O O Si O O Si O O Si O O Si O O Si O O Si O O Si O O Si O O Si O O Si O O Si O O Si O O Si O O Si O O Si O O Si O O Si O O Si O", "substrate_atoms": 88, "positions_from_the_learned_potential_A": [[-8.33, 5.47, 7.88], [-6.24, 10.12, 7.22], [-6.24, 8.82, 9.44], [-8.32, 7.35, 9.54], [-8.32, 5.87, 11.63], [-6.24, 10.27, 11.57], [-6.24, 8.83, 13.68], [-8.32, 7.36, 13.68], [-8.32, 5.89, 15.76], [-6.24, 10.3, 15.76], [-6.24, 8.83, 17.84], [-8.32, 7.36, 17.84], [-8.32, 5.89, 19.92], [-6.24, 10.3, 19.92], [-6.24, 8.83, 22.0], [-8.32, 7.36, 22.0], [-8.28, 5.83, 24.05], [-6.24, 10.29, 24.13], [-6.3, 8.91, 26.34], [-8.23, 7.29, 26.1], [-8.27, 5.94, 28.28], [-6.45, 10.72, 28.29], [-4.16, 5.47, 7.88], [-6.24, 4.23, 7.22], [-2.08, 8.82, 9.44], [-4.16, 7.35, 9.54], [-4.16, 5.87, 11.63], [-6.24, 4.38, 11.57], [-2.08, 8.83, 13.68], [-4.16, 7.36, 13.68], [-4.16, 5.89, 15.76], [-6.24, 4.41, 15.76], [-2.08, 8.83, 17.84], [-4.16, 7.36, 17.84], [-4.16, 5.89, 19.92], [-6.24, 4.41, 19.92], [-2.08, 8.83, 22.0], [-4.16, 7.36, 22.0], [-4.17, 5.94, 24.1], [-6.19, 4.39, 24.1], [-6.17, 2.94, 26.22], [-4.16, 7.5, 26.12], [-3.99, 6.17, 28.22], [-6.01, 4.57, 28.19], [-8.33, 11.35, 7.88], [2.08, 4.23, 7.22], [-10.4, 8.82, 9.44], [0.0, 1.47, 9.54], [-8.32, 11.75, 11.63], [2.08, 4.38, 11.57], [-10.41, 8.83, 13.68], [0.0, 1.47, 13.68], [0.0, 0.0, 15.76], [2.08, 4.41, 15.76], [-10.41, 8.83, 17.84], [0.0, 1.47, 17.84], [0.0, 0.0, 19.92], [2.08, 4.41, 19.92], [-10.41, 8.83, 22.0], [0.0, 1.47, 22.0], [-8.36, 11.72, 24.02], [2.05, 4.38, 24.04], [-10.37, 8.66, 26.01], [-0.12, 1.52, 26.01], [3.63, 5.74, 27.81], [2.13, 3.84, 28.2], [-0.0, 5.47, 7.88], [-2.08, 4.23, 7.22], [-2.08, 2.93, 9.44], [0.0, 7.35, 9.54], [0.0, 5.87, 11.63], [-2.08, 4.38, 11.57], [-2.08, 2.94, 13.68], [0.0, 7.36, 13.68], [0.0, 5.89, 15.76], [-2.08, 4.41, 15.76], [-2.08, 2.94, 17.84], [0.0, 7.36, 17.84], [0.0, 5.89, 19.92], [-2.08, 4.41, 19.92], [-2.08, 2.94, 22.0], [0.0, 7.36, 22.0], [-0.02, 5.89, 24.09], [-2.12, 4.44, 24.11], [-2.16, 2.98, 26.22], [0.01, 7.29, 26.22], [0.28, 5.5, 28.05], [-2.04, 4.4, 28.37], [-6.66, 5.63, 48.78], [-2.59, 8.3, 46.81], [-6.06, 8.2, 47.98], [-2.96, 6.92, 47.5], [-6.61, 6.68, 47.67], [-3.78, 9.31, 46.96], [-5.32, 3.03, 46.89], [-5.4, 9.32, 47.09], [-5.73, 6.29, 46.29], [-5.85, 9.2, 45.52], [-6.08, 6.09, 44.76], [-2.62, 7.84, 44.85], [-6.6, 4.57, 44.45], [-3.23, 6.31, 44.33], [-7.23, 7.04, 44.15], [-4.76, 6.48, 43.89], [-6.02, 3.19, 43.9], [-5.22, 9.65, 43.06], [-6.28, 3.01, 42.32], [-5.43, 9.51, 41.47], [-6.1, 5.42, 41.32], [-5.95, 8.02, 41.13], [-6.61, 3.91, 41.03], [-3.76, 6.62, 40.93], [-8.2, 3.94, 40.73], [-5.34, 6.63, 40.58], [-5.88, 3.3, 39.73], [-5.55, 6.47, 38.99], [-6.09, 3.16, 38.13], [-5.37, 8.87, 37.99], [-2.45, 7.55, 37.79], [-5.88, 7.37, 37.69], [-7.2, 4.19, 37.59], [-4.7, 3.47, 37.4], [-8.78, 4.2, 37.25], [-5.15, 6.76, 36.4], [-4.83, 9.93, 35.65], [-5.34, 6.63, 34.8], [-1.95, 8.5, 34.72], [-5.88, 5.16, 34.4], [-2.36, 6.97, 34.41], [-6.45, 7.68, 34.29], [-3.93, 6.9, 34.06], [-5.3, 3.74, 33.92], [-4.43, 9.92, 33.17], [-5.49, 3.58, 32.31], [-4.68, 9.97, 31.6], [-5.26, 5.96, 31.27], [-5.17, 8.58, 30.92], [-5.91, 4.5, 31.07], [-2.96, 7.36, 31.23], [-7.51, 4.65, 30.91], [-4.43, 7.17, 30.56], [-5.53, 3.83, 29.61], [0.28, 7.59, 48.78], [0.18, 4.37, 46.81], [-3.28, 4.28, 47.98], [-0.19, 3.0, 47.5], [-3.84, 2.75, 47.67], [-1.0, 5.39, 46.96], [1.61, 5.0, 46.89], [-2.62, 5.39, 47.09], [-2.95, 2.36, 46.29], [-3.08, 5.28, 45.52], [-3.31, 2.17, 44.76], [0.16, 3.92, 44.85], [0.33, 6.54, 44.45], [-0.46, 2.38, 44.33], [-4.46, 3.11, 44.15], [-1.99, 2.56, 43.89], [0.91, 5.15, 43.9], [-2.44, 5.73, 43.06], [0.66, 4.98, 42.32], [-2.66, 5.59, 41.47], [0.84, 7.38, 41.32], [-3.17, 4.09, 41.13], [0.33, 5.87, 41.03], [-0.99, 2.7, 40.93], [-1.26, 5.9, 40.73], [-2.57, 2.7, 40.58], [1.06, 5.26, 39.73], [-2.78, 2.55, 38.99], [0.84, 5.12, 38.13], [-2.6, 4.95, 37.99], [0.33, 3.63, 37.79], [-3.11, 3.44, 37.69], [-0.26, 6.15, 37.59], [2.24, 5.43, 37.4], [-1.84, 6.16, 37.25], [-2.38, 2.83, 36.4], [-2.05, 6.0, 35.65], [-2.62, 2.62, 34.81], [0.96, 4.34, 34.18], [1.07, 6.99, 34.47], [0.36, 2.83, 34.25], [-3.73, 3.65, 34.26], [-1.24, 2.96, 34.08], [1.7, 5.7, 33.72], [-1.45, 6.47, 33.18], [1.63, 5.89, 32.1], [-1.76, 6.36, 31.62], [-2.72, 2.45, 31.14], [-2.23, 4.86, 31.33], [1.15, 6.78, 30.83], [-0.22, 3.13, 30.75], [-0.47, 6.64, 30.69], [-1.76, 3.57, 30.5], [1.72, 6.48, 29.36], [-9.44, 9.55, 48.78], [-9.53, 6.34, 46.81], [-0.51, 0.36, 47.98], [-9.9, 4.96, 47.5], [3.1, 4.71, 47.67], [-10.71, 7.35, 46.96], [-8.1, 6.96, 46.89], [0.15, 1.47, 47.09], [-8.5, 10.21, 46.29], [-0.3, 1.36, 45.52], [-8.86, 10.02, 44.76], [-9.56, 5.88, 44.85], [-9.38, 8.5, 44.45], [-6.01, 10.23, 44.33], [2.48, 5.08, 44.15], [-7.54, 10.41, 43.89], [-8.8, 7.12, 43.9], [0.33, 1.81, 43.06], [-9.05, 6.94, 42.32], [0.12, 1.66, 41.47], [-8.87, 9.34, 41.32], [3.77, 6.06, 41.13], [-9.38, 7.84, 41.03], [-6.54, 10.55, 40.93], [-10.97, 7.86, 40.73], [-8.12, 10.55, 40.58], [-8.65, 7.22, 39.73], [-8.33, 10.39, 38.99], [-8.87, 7.08, 38.13], [0.18, 1.02, 37.99], [-9.38, 5.59, 37.79], [-8.66, 11.29, 37.69], [-9.97, 8.12, 37.59], [-7.47, 7.39, 37.4], [0.93, 2.24, 37.25], [-7.93, 10.68, 36.4], [0.72, 2.08, 35.65], [-8.16, 10.49, 34.8], [-8.78, 6.38, 34.5], [-8.68, 8.99, 34.45], [-9.33, 4.88, 34.34], [3.25, 5.63, 34.19], [-6.75, 10.79, 34.07], [-8.01, 7.64, 33.86], [0.84, 1.98, 32.95], [-8.1, 7.53, 32.27], [0.82, 2.01, 31.33], [-8.13, 9.76, 30.91], [0.38, 0.58, 30.64], [-8.57, 8.18, 30.86], [-9.98, 5.18, 31.31], [-10.19, 8.22, 30.84], [-7.16, 10.92, 30.43], [-7.95, 7.44, 29.62]], "relaxed_positions_A": [[-8.33, 5.47, 7.88], [-6.24, 10.12, 7.22], [-6.24, 8.82, 9.44], [-8.32, 7.35, 9.54], [-8.32, 5.87, 11.63], [-6.24, 10.27, 11.57], [-6.24, 8.83, 13.68], [-8.32, 7.36, 13.68], [-8.32, 5.89, 15.76], [-6.24, 10.3, 15.76], [-6.24, 8.83, 17.84], [-8.32, 7.36, 17.84], [-8.32, 5.89, 19.92], [-6.24, 10.3, 19.92], [-6.24, 8.83, 22.0], [-8.32, 7.36, 22.0], [-8.28, 5.83, 24.04], [-6.25, 10.29, 24.14], [-6.31, 8.92, 26.33], [-8.23, 7.27, 26.11], [-8.28, 5.95, 28.3], [-6.45, 10.72, 28.31], [-4.16, 5.47, 7.88], [-6.24, 4.23, 7.22], [-2.08, 8.82, 9.44], [-4.16, 7.35, 9.54], [-4.16, 5.87, 11.63], [-6.24, 4.38, 11.57], [-2.08, 8.83, 13.68], [-4.16, 7.36, 13.68], [-4.16, 5.89, 15.76], [-6.24, 4.41, 15.76], [-2.08, 8.83, 17.84], [-4.16, 7.36, 17.84], [-4.16, 5.89, 19.92], [-6.24, 4.41, 19.92], [-2.08, 8.83, 22.0], [-4.16, 7.36, 22.0], [-4.17, 5.94, 24.09], [-6.19, 4.39, 24.1], [-6.17, 2.94, 26.21], [-4.16, 7.51, 26.11], [-4.03, 6.18, 28.22], [-6.02, 4.56, 28.19], [-8.33, 11.35, 7.88], [2.08, 4.23, 7.22], [-10.4, 8.82, 9.44], [0.0, 1.47, 9.54], [-8.32, 11.75, 11.63], [2.08, 4.38, 11.57], [-10.41, 8.83, 13.68], [0.0, 1.47, 13.68], [0.0, 0.0, 15.76], [2.08, 4.41, 15.76], [-10.41, 8.83, 17.84], [0.0, 1.47, 17.84], [0.0, 0.0, 19.92], [2.08, 4.41, 19.92], [-10.41, 8.83, 22.0], [0.0, 1.47, 22.0], [-8.36, 11.72, 24.03], [2.05, 4.38, 24.05], [-10.36, 8.65, 26.02], [-0.11, 1.51, 26.04], [3.6, 5.75, 27.85], [2.12, 3.82, 28.23], [-0.0, 5.47, 7.88], [-2.08, 4.23, 7.22], [-2.08, 2.93, 9.44], [0.0, 7.35, 9.54], [0.0, 5.87, 11.63], [-2.08, 4.38, 11.57], [-2.08, 2.94, 13.68], [0.0, 7.36, 13.68], [0.0, 5.89, 15.76], [-2.08, 4.41, 15.76], [-2.08, 2.94, 17.84], [0.0, 7.36, 17.84], [0.0, 5.89, 19.92], [-2.08, 4.41, 19.92], [-2.08, 2.94, 22.0], [0.0, 7.36, 22.0], [-0.01, 5.89, 24.09], [-2.12, 4.44, 24.12], [-2.16, 2.98, 26.22], [0.01, 7.28, 26.23], [0.28, 5.48, 28.04], [-2.05, 4.4, 28.39], [-6.66, 5.63, 48.78], [-2.59, 8.3, 46.8], [-6.06, 8.21, 47.98], [-2.96, 6.92, 47.5], [-6.61, 6.68, 47.66], [-3.78, 9.32, 46.96], [-5.32, 3.04, 46.88], [-5.4, 9.32, 47.08], [-5.73, 6.29, 46.29], [-5.85, 9.21, 45.52], [-6.08, 6.09, 44.76], [-2.62, 7.85, 44.85], [-6.6, 4.58, 44.45], [-3.23, 6.31, 44.32], [-7.23, 7.04, 44.15], [-4.76, 6.49, 43.89], [-6.02, 3.19, 43.9], [-5.22, 9.66, 43.06], [-6.28, 3.02, 42.32], [-5.43, 9.51, 41.46], [-6.1, 5.42, 41.32], [-5.95, 8.02, 41.12], [-6.61, 3.91, 41.02], [-3.76, 6.62, 40.92], [-8.2, 3.94, 40.73], [-5.34, 6.63, 40.58], [-5.88, 3.3, 39.73], [-5.55, 6.47, 38.99], [-6.09, 3.16, 38.13], [-5.37, 8.87, 37.98], [-2.45, 7.55, 37.79], [-5.88, 7.37, 37.69], [-7.2, 4.19, 37.59], [-4.7, 3.47, 37.4], [-8.78, 4.2, 37.25], [-5.15, 6.76, 36.39], [-4.83, 9.93, 35.65], [-5.34, 6.64, 34.79], [-1.95, 8.5, 34.74], [-5.88, 5.17, 34.4], [-2.36, 6.98, 34.41], [-6.45, 7.69, 34.29], [-3.93, 6.91, 34.06], [-5.3, 3.75, 33.92], [-4.42, 9.92, 33.17], [-5.5, 3.57, 32.31], [-4.68, 9.97, 31.59], [-5.26, 5.95, 31.29], [-5.16, 8.57, 30.94], [-5.91, 4.49, 31.06], [-2.96, 7.35, 31.22], [-7.51, 4.65, 30.9], [-4.44, 7.16, 30.55], [-5.51, 3.82, 29.61], [0.28, 7.59, 48.78], [0.18, 4.38, 46.8], [-3.28, 4.28, 47.98], [-0.19, 3.0, 47.5], [-3.84, 2.75, 47.66], [-1.0, 5.39, 46.96], [1.61, 5.0, 46.88], [-2.62, 5.4, 47.08], [-2.95, 2.36, 46.29], [-3.08, 5.28, 45.52], [-3.31, 2.17, 44.76], [0.16, 3.92, 44.85], [0.33, 6.54, 44.45], [-0.46, 2.38, 44.32], [-4.46, 3.12, 44.15], [-1.99, 2.56, 43.89], [0.91, 5.16, 43.9], [-2.44, 5.73, 43.06], [0.66, 4.98, 42.32], [-2.66, 5.59, 41.46], [0.84, 7.38, 41.32], [-3.17, 4.1, 41.12], [0.33, 5.88, 41.02], [-0.99, 2.7, 40.92], [-1.26, 5.9, 40.73], [-2.57, 2.71, 40.58], [1.06, 5.26, 39.73], [-2.78, 2.55, 38.99], [0.84, 5.12, 38.13], [-2.6, 4.95, 37.98], [0.33, 3.63, 37.79], [-3.11, 3.45, 37.69], [-0.26, 6.16, 37.59], [2.24, 5.43, 37.4], [-1.84, 6.16, 37.25], [-2.38, 2.84, 36.39], [-2.05, 6.0, 35.65], [-2.62, 2.63, 34.8], [0.97, 4.35, 34.21], [1.08, 6.99, 34.48], [0.37, 2.84, 34.24], [-3.73, 3.66, 34.27], [-1.23, 2.97, 34.07], [1.7, 5.7, 33.72], [-1.44, 6.5, 33.18], [1.62, 5.87, 32.11], [-1.75, 6.36, 31.61], [-2.7, 2.45, 31.17], [-2.21, 4.85, 31.37], [1.16, 6.78, 30.83], [-0.21, 3.13, 30.75], [-0.46, 6.64, 30.69], [-1.76, 3.57, 30.51], [1.74, 6.49, 29.37], [-9.44, 9.55, 48.78], [-9.53, 6.34, 46.8], [-0.51, 0.36, 47.98], [-9.9, 4.96, 47.5], [3.1, 4.72, 47.66], [-10.71, 7.35, 46.96], [-8.1, 6.96, 46.88], [0.15, 1.47, 47.08], [-8.5, 10.21, 46.29], [-0.3, 1.36, 45.52], [-8.86, 10.02, 44.76], [-9.56, 5.88, 44.85], [-9.38, 8.5, 44.45], [-6.01, 10.23, 44.32], [2.48, 5.08, 44.15], [-7.54, 10.41, 43.89], [-8.8, 7.12, 43.9], [0.33, 1.81, 43.06], [-9.05, 6.94, 42.32], [0.12, 1.67, 41.46], [-8.87, 9.34, 41.32], [3.77, 6.06, 41.12], [-9.38, 7.84, 41.02], [-6.54, 10.55, 40.92], [-10.97, 7.86, 40.73], [-8.12, 10.56, 40.58], [-8.65, 7.23, 39.73], [-8.33, 10.4, 38.99], [-8.87, 7.08, 38.13], [0.18, 1.03, 37.98], [-9.38, 5.59, 37.79], [-8.66, 11.29, 37.69], [-9.97, 8.12, 37.59], [-7.47, 7.4, 37.4], [0.93, 2.24, 37.25], [-7.93, 10.68, 36.39], [0.72, 2.08, 35.65], [-8.15, 10.5, 34.79], [-8.78, 6.38, 34.52], [-8.68, 9.0, 34.46], [-9.33, 4.88, 34.34], [3.25, 5.64, 34.19], [-6.75, 10.79, 34.07], [-8.02, 7.65, 33.86], [0.86, 1.99, 32.95], [-8.11, 7.52, 32.27], [0.83, 2.01, 31.32], [-8.14, 9.76, 30.95], [0.37, 0.57, 30.66], [-8.56, 8.18, 30.86], [-9.99, 5.18, 31.33], [-10.18, 8.2, 30.83], [-7.17, 10.92, 30.44], [-7.9, 7.44, 29.63]], "largest_force_eV_per_A": 0.021}, "notes_on_the_results": {"warnings": ["The slab of SiO₂ carries a field, by which its levels are put 0.49 eV higher at the interface than in its middle. The values are less sure for that.", "Alone, the slab of SiO₂ has states deep in its gap, as a face that isn't fully reconstructed does. Its bare levels, the dipole and the work may therefore be far from a real surface's, and so may the line-up where the crystals hardly bond.", "Alone, the slab of SiO₂ has rearranged, moving an atom of O by 1.9 Å. Its bare levels are that slab's, and the work is measured against it.", "The joined cell is the search's own, and wasn't started again from the lower bare film, so it may not be the lowest. A lower one would have a higher work, and could have another line-up and dipole.", "The comparison with measurements had each search's own bare slabs and joined cell, so it doesn't test a work that is found this way."]}, "run_times": ["structure search with the learned potential PET-MAD and D3 (250 atoms): 508 s on 16 vCPUs (AMD EPYC).", "r²SCAN+rVV10 potentials and edges of a bulk crystal in our DFT code, 2 runs (2 to 9 atoms): 8 to 13 s each on 16 vCPUs (AMD EPYC, Intel Xeon).", "HSE06 band edges of a bulk crystal in our DFT code, 2 runs (2 to 9 atoms): 16 to 19 s each on 16 vCPUs (AMD EPYC, Intel Xeon).", "r²SCAN+rVV10 relaxation of a slab in our DFT code, 3 runs (88 to 250 atoms): 53 to 508 s each on 16 vCPUs (AMD EPYC).", "r²SCAN+rVV10 single point of a slab in our DFT code, 3 runs (88 to 250 atoms): 52 to 381 s each on 16 vCPUs (AMD EPYC).", "r²SCAN+rVV10 relaxation of the film that starts from the table's slab in our DFT code (162 atoms): 294 s on 16 vCPUs (Intel Xeon).", "r²SCAN+rVV10 single point of the film that starts from the table's slab in our DFT code (162 atoms): 164 s on 16 vCPUs (Intel Xeon).", "HSE06 band edges of InP, at listed points and over the zone, in our DFT code (2 atoms): 7 s on 16 vCPUs (AMD EPYC).", "HSE06 band edges of SiO₂, at listed points and over the zone, in our DFT code (9 atoms): 8 s on 16 vCPUs (AMD EPYC)."]}